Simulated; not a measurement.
{"property": "nucleation of a metal on a surface: a small cluster, flat against heaped", "metal": "Au", "atoms": 6, "substrate": "bare tetragonal W₂N(001), of the β-Mo₂N type", "series": ["Au clusters on bare tetragonal W₂N(001), of the β-Mo₂N type, by the number of atoms", "Clusters of 6 atoms on bare tetragonal W₂N(001), of the β-Mo₂N type, by the metal", "Clusters of 6 Au atoms, by the substrate"], "slab": "The slab was cut from the bulk crystal, with 4 atomic layers. The lowest 2 are held at the bulk's places. Its cell has 96 atoms. This ordered crystal is a model of the cubic phase, whose N atoms are disordered. So a structure in which the slab's atoms have moved far can count some of that gain as binding.", "method": "Plane-wave PAW DFT, with a dipole correction, a 3×3 k-mesh and 0.15 eV of Gaussian smearing, from which the energies are extrapolated to none. PBEsol (cutoff 510 eV) chose the structures. r²SCAN+rVV10 (510 eV) and RPBE (510 eV) relaxed those again wherever they give a value, with no wider search. All are on r²SCAN+rVV10's lattice. In the DFT code each final energy had a search for lower electronic states with collinear spins, which doesn't try every magnetic order. There is no spin–orbit, zero-point or thermal term, and no vibrations were calculated. The free atom is in each method's lowest state, which needn't be the real atom's.", "search": "The learned potentials PET-MAD-S v1.6.0 and PET-OMat-S v1.0.0 (with D3) and a third one relaxed 510 random, grown and altered starts, and any that split or came within 4.3 Å of its periodic image was dropped. PBEsol at 450 eV on a 2×2 k-mesh shifted off Γ began to relax 17 of their low structures, and went on with 7, of which 3 had the full settings. A potential also chose some of the relaxations' steps, but every structure here ends on DFT's own forces (at most 0.06 eV/Å, or 0.08 in the other relaxed methods).", "definitions": "A cluster is heaped if an atom sits on top of others, or stands over 1.2 Å above one and clearly further from the slab, so an upright one counts. Any other is called flat, and can be tilted, puckered or even three-dimensional. Either may be a saddle. One under which a bond of the slab has parted counts apart, as reacted. Reactions, alloying and defects weren't searched for. But for their difference, the energies are of the lower of flat and heaped, and a positive binding is a gain.", "known_errors": "This method missed our own marks against measurements. In r²SCAN+rVV10, dimers' binding on metals had a median error of 47% (0.09 eV; always guessing the measured median gives 34%), too strong in 6 of 14, with the right sign in 10 of 11 changes over 0.1 eV. Lone atoms' binding, nearly all on metals, had a median error of 26% (0.53 eV; always guessing the measured median gives 15%), too strong in 21 of 26, with the right sign in 48 of 62 changes over 0.1 eV. Whether the flat cluster of six is the lower gave the observed wetting in 50 of 59 pairs, and wrongly said 'wets' in 9 and 'does not wet' in 0, while guessing that metals alone are wetted gets 50. No nitride, silica or passivated face was among these. A search of twice the effort from another seed, on 25 random pairs of this sort, ended over 0.1 eV lower for 8 of 129 structures and as much higher for 1 (by at most 1.2 eV, or 11% of that one's binding against free atoms). It found 6 forms that the first hadn't, and missed 3. With a denser mesh (and a metal one layer thicker) or a wider sheet, the binding per atom of 12 clusters of four against free atoms moved by at most 0.09 eV (2%). Heaped less flat moved by at most 0.11 eV (10% of its mean size), but for one case whose new search missed the lowest heap, by 2.0 eV.", "doubts": ["Some of these results are doubtful; see the notes after them."], "note": "Its flat form's atoms differ in height by 1.0 Å, so that form isn't a level layer.", "energies_eV": {"heaped less flat, for the whole cluster (positive if flat is lower)": {"PBEsol": 1.71, "r²SCAN+rVV10": 1.73, "RPBE": 1.22}, "binding per atom, against lone adatoms": {"PBEsol": -0.1, "r²SCAN+rVV10": -0.05, "RPBE": -0.17}, "binding of the last atom, against a lone adatom": {"PBEsol": -0.52, "r²SCAN+rVV10": -0.46, "RPBE": -0.57}, "energy per atom over the bulk metal": {"PBEsol": -0.37, "r²SCAN+rVV10": -0.35, "RPBE": -0.48}, "binding per atom, against free atoms": {"PBEsol": 4.1, "r²SCAN+rVV10": 4.17, "RPBE": 2.94}, "binding against two clusters, of 4 and 2 atoms": {"PBEsol": 1.14, "r²SCAN+rVV10": 0.89}, "binding against two clusters, of 3 and 3 atoms": {"PBEsol": 0.58, "r²SCAN+rVV10": 0.68, "RPBE": 0.25}}, "agreement_on_the_sign": {"heaped less flat, for the whole cluster (positive if flat is lower)": "all 3 methods agree", "binding per atom, against lone adatoms": "all 3 methods agree"}, "structures_in_PBEsol": {"surface_cell_ang": [[12.1, 0.0], [0.0, 12.1]], "flat": {"shape": "three-dimensional", "raised_atoms": 0, "distances_between_neighbours_ang": [2.62, 2.62, 2.63, 2.63, 2.7], "each_atom's_nearest_in_the_slab_ang": ["W 2.68, W 2.80, W 2.87, W 2.90", "W 2.68, W 2.80, W 2.86, W 2.90", "W 2.68, W 2.80, W 2.87, W 2.90", "W 2.68, W 2.80, W 2.86, W 2.90", "W 2.81, N 3.07", "W 2.81, N 3.06"], "heights_over_the_clean_slab's_highest_atom_but_H_ang": [1.55, 1.55, 1.55, 1.55, 2.51, 2.5], "largest_move_of_a_slab_atom_but_H_ang": 0.25, "bader_charge_e": -2.61, "atoms'_Hirshfeld_moments_muB": [0.0, 0.0, 0.0, 0.0, 0.0, 0.0], "moment_of_the_cell_muB": 0.0, "work_function_eV": 4.64, "binding_within_the_cluster_lifted_off_and_frozen_eV": 9.31, "binding_of_that_frozen_cluster_to_the_slab_eV": 15.3, "distance_to_its_periodic_image_ang": 5.7, "atoms_from_its_middle_ang": ["Au 0.07 -3.18 -0.32", "Au 3.18 -0.06 -0.32", "Au -3.18 0.07 -0.32", "Au -0.06 3.18 -0.32", "Au -0.96 -0.96 0.64", "Au 0.95 0.95 0.63"], "nearest_slab_atoms_ang": ["W -4.51 1.54 -2.12", "W 1.54 -4.51 -2.12", "W 4.51 -1.53 -2.12", "W -1.53 4.51 -2.12", "W 1.47 4.55 -2.21", "W 4.55 1.47 -2.21", "W -4.55 -1.47 -2.21", "W -1.47 -4.55 -2.21", "W 1.57 1.57 -2.04", "W -1.56 -1.56 -2.04", "W 1.50 -1.50 -2.20", "W -1.50 1.50 -2.20", "N 0.00 0.00 -2.12", "N -6.05 0.00 -2.03", "N 0.00 -6.05 -2.03", "N 3.07 -3.06 -1.91", "N -3.06 3.07 -1.91"]}, "heaped": {"shape": "three-dimensional", "raised_atoms": 1, "distances_between_neighbours_ang": [2.61, 2.62, 2.69, 2.7, 2.71, 2.72, 2.75, 2.77], "each_atom's_nearest_in_the_slab_ang": ["W 2.69, W 2.80, W 2.83, W 2.86", "W 2.71", "W 5.03", "W 2.68, W 2.69, N 3.03", "W 2.71, W 2.78, W 2.79, W 2.97", "W 2.71"], "heights_over_the_clean_slab's_highest_atom_but_H_ang": [1.54, 2.55, 4.38, 1.86, 1.55, 2.41], "largest_move_of_a_slab_atom_but_H_ang": 0.16, "bader_charge_e": -2.06, "atoms'_Hirshfeld_moments_muB": [0.0, 0.0, 0.0, 0.0, 0.0, 0.0], "moment_of_the_cell_muB": 0.0, "work_function_eV": 4.73, "binding_within_the_cluster_lifted_off_and_frozen_eV": 11.31, "binding_of_that_frozen_cluster_to_the_slab_eV": 11.59, "distance_to_its_periodic_image_ang": 5.8, "atoms_from_its_middle_ang": ["Au 1.69 -3.16 -0.84", "Au 0.07 -1.38 0.17", "Au -1.29 0.09 2.00", "Au -2.24 -0.10 -0.52", "Au 1.76 3.15 -0.83", "Au 0.01 1.39 0.02"], "nearest_slab_atoms_ang": ["W -2.87 1.48 -2.59", "W -2.95 -1.48 -2.71", "W 3.15 -4.55 -2.62", "W 0.15 1.48 -2.68", "W 3.10 4.54 -2.73", "W 0.06 -1.63 -2.54", "W 0.09 4.46 -2.63", "W 3.18 1.56 -2.62", "W 0.13 -4.59 -2.72", "W 3.10 -1.52 -2.72", "N -4.50 -0.01 -2.53", "N -1.45 3.03 -2.40", "N 1.61 6.02 -2.52", "N 4.69 3.03 -2.40", "N 1.64 -0.02 -2.54", "N 4.67 -3.07 -2.39"]}}, "lone_adatom": {"binding_against_the_free_atom_eV": {"PBEsol": 4.2, "r²SCAN+rVV10": 4.22, "RPBE": 3.11}, "in_PBEsol": {"each_atom's_nearest_in_the_slab_ang": ["W 2.79, W 2.79, W 2.84, W 2.84"], "heights_over_the_clean_slab's_highest_atom_but_H_ang": [1.56], "largest_move_of_a_slab_atom_but_H_ang": 0.05, "bader_charge_e": -0.61, "atoms'_Hirshfeld_moments_muB": [0.0], "moment_of_the_cell_muB": 0.0, "work_function_eV": 4.18}}, "free_atom's_unpaired_electrons": {"PBEsol": 1.0, "r²SCAN+rVV10": 1.0, "RPBE": 1.0}, "bulk_metal_cohesive_energy_eV": {"PBEsol": 3.73, "r²SCAN+rVV10": 3.82, "RPBE": 2.46}, "clean_slab_in_PBEsol": {"work_function_eV": 4.0}, "other_runs": "Those of the lone adatom, the clean slab and the other references are in this pair's record of two atoms, and each smaller cluster's in its own.", "notes_on_the_results": {"doubts": ["The clean slab is magnetic in r²SCAN+rVV10, which may be an artefact, and the energies there include whatever of that magnetism the metal quenches."]}, "run_times": ["relaxations with a learned potential, and not DFT, 4 runs (102 atoms): 2 to 36 s each on one shared H100.", "search for a cluster's structures on the learned potential PET-MAD-S v1.6.0 (102 atoms): 573 s on 8 vCPUs (Intel Xeon).", "search for a cluster's structures on the learned potential PET-OMat-S v1.0.0 (102 atoms): 454 s on 8 vCPUs (Intel Xeon).", "PBEsol points of a first look at a cluster, in the DFT code, 5 runs (102 atoms): 77 to 141 s each on 8 vCPUs (AMD EPYC, AMD EPYC 9755, Intel Xeon).", "PBEsol points of a first look at a cluster (first steps chosen on PET-MAD-S v1.6.0, corrected to them), in the DFT code, 6 runs (102 atoms): 95 to 255 s each on 8 vCPUs (AMD EPYC, AMD EPYC 9755, Intel Xeon).", "PBEsol points of a first look at a cluster (first steps chosen on PET-OMat-S v1.0.0, corrected to them), in the DFT code, 6 runs (102 atoms): 100 to 417 s each on 8 vCPUs (AMD EPYC, AMD EPYC 9755, Intel Xeon).", "PBEsol points that relax a cluster (first steps chosen on PET-OMat-S v1.0.0, corrected to them), in the DFT code, 4 runs (102 atoms): 152 to 464 s each on 8 vCPUs (AMD EPYC, AMD EPYC 9755, Intel Xeon).", "PBEsol points that relax a cluster (first steps chosen on PET-MAD-S v1.6.0, corrected to them), in the DFT code (102 atoms): 789 s on 8 vCPUs (AMD EPYC 9755).", "PBEsol points that relax a cluster, with the search for lower states (first steps chosen on PET-OMat-S v1.0.0, corrected to them), in the DFT code (102 atoms): 726 s on 32 vCPUs (AMD EPYC 9755).", "PBEsol points that relax a cluster, with the search for lower states, in the DFT code, 2 runs (102 atoms): 357 to 440 s each on 32 vCPUs (AMD EPYC).", "r²SCAN+rVV10 points that relax a cluster, with the search for lower states (first steps chosen on PET-OMat-S v1.0.0, corrected to them), in the DFT code (102 atoms): 1,450 s on 32 vCPUs (AMD EPYC).", "RPBE points that relax a cluster, with the search for lower states (first steps chosen on PET-OMat-S v1.0.0, corrected to them), in the DFT code (102 atoms): 573 s on 32 vCPUs (AMD EPYC).", "PBEsol single points of a cluster lifted off its slab, with the search for lower states, in the DFT code, 2 runs (6 atoms): 28 to 33 s each on 8 vCPUs (AMD EPYC, Intel Xeon).", "r²SCAN+rVV10 points that relax a cluster, with the search for lower states, in the DFT code (102 atoms): 2,396 s on 32 vCPUs (AMD EPYC).", "RPBE points that relax a cluster, with the search for lower states, in the DFT code (102 atoms): 1,114 s on 32 vCPUs (Intel Xeon)."]}